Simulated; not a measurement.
{"formula": "Fr2KCuF6", "space_group": "Fm-3m", "property": "Bader charges", "method": {"name": "r²SCAN, with Bader's analysis of the density", "program": "our DFT code", "known_error": "In our tests on over 100 crystals, our DFT code's and VASP's mean charges of an element differed by 0.01 e in the median, and by about 0.3 e at most, in perchlorates, where our DFT code's match a calculation with all the electrons."}, "notes": ["A Bader charge is not an oxidation state: in a salt it's usually smaller, and in an alloy it also counts how the atoms share the space.", "Our own script averages the atoms' charges, and gives any maximum of the density on a bond between two like atoms of a non-metal or metalloid to those atoms.", "The values leave out spin–orbit coupling.", "The remaining notes are on the crystal's structure and ground state.", "Nearly all the compounds of Fr from which the hull is built are copies of like elements' compounds, so a missing competing phase is likelier than usual.", "r²SCAN can choose the wrong magnetic order, or give one to a crystal that really has none."], "caution": "The crystal's structure or ground state is in some doubt; see the notes after the results.", "structure": {"cell": {"a": 9.057}, "sites": [["Fr", "8c", 0.25, 0.25, 0.25], ["K", "4a", 0, 0, 0], ["Cu", "4b", 0.5, 0.5, 0.5], ["F", "24e", 0.2894, 0, 0]], "relaxed_in": "r²SCAN", "starting_structure": "a guess, made by putting other elements into another crystal's structure, with its cell estimated from like compounds, by learned potentials and a fit to DFT's volumes"}, "values": {"mean_charges_e": {"Fr": 0.94, "K": 0.89, "Cu": 1.74, "F": -0.75}, "mean_basin_volumes_Å3": {"Fr": 36.3, "K": 18.3, "Cu": 7.1, "F": 14.6}}, "ground_state": {"method": "r²SCAN", "program": "our DFT code", "energy_above_hull_meV_per_atom": 0, "magnetic_order": "antiferromagnetic"}, "notes_on_the_results": {"notes": ["The remaining notes are on the crystal's structure and ground state.", "Without a U, the gap in r²SCAN of a compound with moments on an open d shell can be several times too narrow."]}, "run_times": {"this_property": ["Our DFT code, r²SCAN single point with Bader charges (20 atoms, 108 k-points, spin-polarised): 24 s on 16 vCPUs (Intel Xeon)."]}}